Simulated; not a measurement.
{"material": "Pm-3m YbIn(110) on F-43m GaN(110)", "family": "metals on semiconductors and insulators", "design": {"substrate": "GaN F-43m", "film": "YbIn", "fit": 1}, "method": "One abrupt interface between two stoichiometric slabs in vacuum, at 0 K, with the film strained to the substrate. Indices are on the axes of each space group's standard setting. Each crystal was relaxed beforehand in r²SCAN+rVV10 in VASP. The learned potential PET-MAD ranked its faces and endings, and with D3 chose the arrangement, and but for magnetic metals and some other magnets set the film's thinning and inner displacements and each slab's far face, which DFT holds as they are. r²SCAN+rVV10 in our DFT code (PAW, 480 eV, dipole correction) relaxed up to 6 Å on each side of the interface, and the same atoms of each slab alone, for up to three pairs of endings. The values are those of the pair with the highest work of separation less the cost of its two cuts, which is the potential's less what the bare slabs gain in DFT. Band edges are those of the unstrained bulk crystals in HSE06, plus any spin–orbit shift from r²SCAN in VASP, lined up by the atoms' potentials in each slab's middle, and followed to the interface along any field there.", "check_against_measurements": {"summary": "The barriers were compared with published measurements on 249 pairs, whatever face was measured and with a pair's two barriers related by its measured gap, and were 0.45 eV off for electrons and 0.53 for holes (root mean square), with the largest misses on wide gaps. Their differences between two substrates under one metal beat predicting none, though for electrons only narrowly without the gaps of over 5 eV, but those between two metals on one substrate didn't: they were 0.44 eV off against 0.38, though 70% of those measured at 0.2 eV or more had the right sign. The works were compared with those of 62 pairs, mostly from liquid drops on ceramics or glass and then raised by 28% (the median by which the solid metals' calculated surface energies exceed their liquids' measured surface tensions), and were 0.76 J/m² too high on average, most of all on nitrides, SiC and diamond, and their differences were worse than predicting none (1.04 against 0.54 J/m²). The dipole is unchecked. Where two metals' barriers were calculated to differ by 0.65 eV or more, the measured difference was typically a third of that, so a ranking of metals is the calculation's, and may not hold in real contacts. The 25 electron barriers that were calculated at 0.6 eV or less, with 1.5 eV or more for holes, were 0.5 eV too low on average. About a fifth of the library was added after this comparison: most of its magnets, ordered alloys and semimetals, every crystal of over 24 atoms, and those with Pr, Nd or a noble gas. Eleven electron barriers with those metals, seven of them Cr's, were then 0.77 eV off, or 0.43 without Cr on BN, which was 2.2 eV too low. Three more were stopped unfinished.", "properties": {"electron barrier": {"bar": "missed, with an error in a change of substrate of 0.63 eV, against a bar of 0.40 and 1.31 for predicting no change", "least_change_taken_as_resolved": "0.65 eV"}, "hole barrier": {"bar": "missed, with an error in a change of substrate of 0.80 eV, against a bar of 0.40 and 1.71 for predicting no change", "least_change_taken_as_resolved": "0.8 eV"}}, "failed": {"a barrier's change between two metals on one substrate": "an error of 0.44 eV, against a bar of 0.40 and 0.38 for predicting no change", "work of separation": "an error in a change of 1.04 J/m², against a bar of 0.45 and 0.54 for predicting no change"}}, "known_limit": "Against measurements of liquid metals on crystals with a gap, this method's works of separation did worse than predicting no change. They are those of ideal, clean faces, and can be many times the measured ones, above all on diamond, SiC and nitrides. Our DFT code often warns that a k-mesh, which is shifted off Γ, lacks the crystal's symmetry. For 107 bulk crystals with that warning, the HSE06 gaps were within 0.1 eV of VASP's. Its effect on the slabs is untested.", "warnings": ["Nothing tests how far the two crystals would react in time, or whether this interface could be grown. Other faces, endings or oxygen contents can give very different values."], "substrate": {"formula": "GaN", "space_group": "F-43m", "lattice_lengths_A": [4.497, 4.497, 4.497], "face": "(110)", "cells_in_the_ending": 1, "outer_planes_before_relaxing": "GaN, GaN at 1.6 Å", "on_the_relaxed_bare_face": "each element's outermost atom lies at a depth of 0.0 Å for N and 0.2 Å for Ga", "hse06_gap_eV": 3.0, "r2scan_rvv10_gap_without_spin_orbit_coupling_eV": 2.14, "spin_orbit_coupling_included": true, "bare_ionisation_energy_eV": 6.66, "bare_electron_affinity_eV": 3.66}, "film": {"formula": "YbIn", "space_group": "Pm-3m", "lattice_lengths_A": [3.741, 3.741, 3.741], "face": "(110)", "cells_in_the_ending": 1, "outer_planes_before_relaxing": "YbIn, YbIn at 2.6 Å", "on_the_relaxed_bare_face": "each element's outermost atom lies at a depth of 0.0 Å for In and 0.0 Å for Yb", "note": "The lattice lengths are the unstrained crystal's, and the bare levels the strained film's.", "bare_work_function_eV": 3.71}, "fit": "2 cells of YbIn(110) on 3 of GaN(110), with [1-10] along [1-1-2], in 42.9 Å² and 92 atoms; the film is strained by +4.1% and +4.1% in the plane and −1.8% along its normal", "values": {"electron_barrier_eV": 0.87, "hole_barrier_eV": 2.13, "work_of_separation_J_per_m2": 2.01, "shortest_distance_across_A": 2.23, "interface_dipole_eV": -0.82}, "standard_errors": {}, "definitions": {"electron_barrier_eV": "The substrate's conduction edge less the Fermi level.", "hole_barrier_eV": "The Fermi level less the substrate's valence edge.", "work_of_separation_J_per_m2": "The energy to part the interface into two relaxed slabs, with the film still strained.", "shortest_distance_across_A": "The shortest distance between an atom of the substrate and one of the film.", "interface_dipole_eV": "How far joining raises the film's levels against the substrate's, from where a common vacuum level puts them."}, "search": ["the learned potential PET-MAD, with D3's dispersion, relaxed 32 placings, and has a work of separation of 1.75 J/m² for this one", "GaN ends, before relaxing and in one cell of its face, in GaN, GaN at 1.6 Å", "YbIn ends, before relaxing and in one cell of its face, in YbIn, YbIn at 2.6 Å", "the potential has no spin, and was given Ca in place of Yb"], "other_endings": [], "bonding": "shortest distance across 2.23 Å (In–N, the film's atom first); contacts within 1.17 times their covalent radii and 0.7 Å of both atoms' shortest: In–N 2.3 per nm² at 2.23 Å, Yb–N 4.7 per nm² at 2.23–2.33 Å, In–Ga 4.7 per nm² at 2.78–2.99 Å, Yb–Ga 2.3 per nm² at 2.87 Å", "structure": {"cell_A": [[3.18, 4.497, 0.0], [-6.359, 4.497, 0.0], [0.0, 0.0, 44.8]], "symbols": "Ga N Ga N Ga N Ga N Ga N Ga N Ga N Ga N Ga N Ga N Ga N Ga N Ga N Ga N Ga N Ga N Ga N Ga N Ga N Ga N Ga N Ga N Ga N Ga N Ga N Ga N Ga N Ga N Ga N Ga N Ga N Ga N Ga N Ga N Ga N Ga N Yb In Yb In Yb In Yb In Yb In Yb In Yb In Yb In Yb In Yb In", "substrate_atoms": 72, "positions_from_the_learned_potential_A": [[-1.59, 6.96, 7.42], [-3.18, 3.36, 7.19], [-3.18, 4.51, 8.75], [-1.59, 5.61, 8.79], [-1.59, 6.75, 10.4], [-3.18, 7.88, 10.37], [-3.18, 4.5, 11.96], [-1.59, 5.62, 11.96], [-1.59, 6.74, 13.55], [-3.18, 7.87, 13.55], [-0.0, 4.5, 15.14], [-1.59, 5.62, 15.14], [-1.59, 6.74, 16.73], [-3.18, 3.37, 16.73], [-3.18, 4.5, 18.32], [-1.59, 5.62, 18.32], [-1.58, 6.75, 19.89], [-3.18, 7.86, 19.9], [-3.16, 4.52, 21.48], [-1.57, 5.63, 21.48], [-1.56, 6.8, 23.04], [-3.21, 7.82, 23.03], [-3.07, 4.6, 24.66], [-1.55, 5.76, 24.65], [1.59, 2.47, 7.42], [-3.18, 7.86, 7.19], [0.0, 0.02, 8.75], [-4.77, 5.61, 8.79], [1.59, 2.26, 10.4], [0.0, 3.38, 10.37], [0.0, 0.0, 11.96], [-4.77, 5.62, 11.96], [1.59, 2.25, 13.55], [0.0, 3.37, 13.55], [-3.18, 4.5, 15.14], [-4.77, 5.62, 15.14], [1.59, 2.25, 16.73], [-3.18, 7.87, 16.73], [0.0, 0.0, 18.32], [-4.77, 5.62, 18.32], [-4.77, 6.74, 19.9], [-0.0, 3.37, 19.91], [3.16, 4.49, 21.47], [-4.78, 5.6, 21.49], [-4.8, 6.7, 23.09], [-0.01, 3.35, 23.1], [3.09, 4.41, 24.6], [-4.81, 5.5, 24.69], [-1.59, 2.47, 7.42], [0.0, 3.36, 7.19], [0.0, 4.51, 8.75], [1.59, 5.61, 8.79], [-1.59, 2.26, 10.4], [-3.18, 3.38, 10.37], [-0.0, 4.5, 11.96], [-1.59, 1.12, 11.96], [-1.59, 2.25, 13.55], [-3.18, 3.37, 13.55], [3.18, 4.5, 15.14], [1.59, 5.62, 15.14], [-1.59, 2.25, 16.73], [-0.0, 3.37, 16.73], [-0.0, 4.5, 18.32], [-1.59, 1.12, 18.32], [-1.59, 2.25, 19.91], [-3.18, 3.38, 19.92], [0.0, 4.49, 21.48], [1.58, 5.63, 21.5], [-1.6, 2.24, 23.12], [-3.15, 3.42, 23.1], [-0.04, 4.58, 24.58], [1.58, 5.59, 24.67], [-1.52, 7.61, 37.61], [-4.7, 6.48, 37.45], [-3.1, 5.36, 34.78], [-3.1, 8.74, 34.94], [-1.52, 7.61, 32.15], [-4.7, 6.48, 32.15], [-3.05, 5.58, 29.48], [-6.06, 4.39, 29.54], [-1.48, 7.3, 26.51], [1.64, 2.36, 26.46], [1.66, 5.36, 37.61], [-1.52, 4.23, 37.45], [0.08, 3.11, 34.78], [0.08, 6.49, 34.94], [1.66, 5.36, 32.15], [-1.52, 4.24, 32.15], [0.21, 3.26, 29.49], [-3.04, 2.28, 29.52], [1.73, 5.47, 26.95], [-1.68, 4.08, 27.08]], "relaxed_positions_A": [[-1.59, 6.96, 7.42], [-3.18, 3.36, 7.19], [-3.18, 4.51, 8.75], [-1.59, 5.61, 8.79], [-1.59, 6.75, 10.4], [-3.18, 7.88, 10.37], [-3.18, 4.5, 11.96], [-1.59, 5.62, 11.96], [-1.59, 6.74, 13.55], [-3.18, 7.87, 13.55], [0.0, 4.5, 15.14], [-1.59, 5.62, 15.14], [-1.59, 6.74, 16.73], [-3.18, 3.37, 16.73], [-3.18, 4.5, 18.32], [-1.59, 5.62, 18.32], [-1.58, 6.76, 19.9], [-3.18, 7.87, 19.9], [-3.16, 4.52, 21.49], [-1.57, 5.64, 21.49], [-1.56, 6.81, 23.04], [-3.2, 7.84, 23.03], [-3.07, 4.58, 24.69], [-1.55, 5.79, 24.66], [1.59, 2.47, 7.42], [-3.18, 7.86, 7.19], [0.0, 0.02, 8.75], [-4.77, 5.61, 8.79], [1.59, 2.26, 10.4], [0.0, 3.38, 10.37], [0.0, 0.0, 11.96], [-4.77, 5.62, 11.96], [1.59, 2.25, 13.55], [0.0, 3.37, 13.55], [-3.18, 4.5, 15.14], [-4.77, 5.62, 15.14], [1.59, 2.25, 16.73], [-3.18, 7.87, 16.73], [0.0, 0.0, 18.32], [-4.77, 5.62, 18.32], [-4.77, 6.74, 19.91], [-0.0, 3.37, 19.92], [3.16, 4.5, 21.48], [-4.78, 5.61, 21.5], [-4.78, 6.71, 23.1], [-0.01, 3.35, 23.11], [3.14, 4.4, 24.65], [-4.78, 5.53, 24.68], [-1.59, 2.47, 7.42], [0.0, 3.36, 7.19], [0.0, 4.51, 8.75], [1.59, 5.61, 8.79], [-1.59, 2.26, 10.4], [-3.18, 3.38, 10.37], [0.0, 4.5, 11.96], [-1.59, 1.12, 11.96], [-1.59, 2.25, 13.55], [-3.18, 3.37, 13.55], [3.18, 4.5, 15.14], [1.59, 5.62, 15.14], [-1.59, 2.25, 16.73], [0.0, 3.37, 16.73], [0.0, 4.5, 18.32], [-1.59, 1.12, 18.32], [-1.59, 2.25, 19.92], [-3.17, 3.38, 19.91], [0.0, 4.49, 21.5], [1.58, 5.63, 21.51], [-1.6, 2.23, 23.14], [-3.14, 3.42, 23.09], [-0.05, 4.58, 24.6], [1.59, 5.58, 24.7], [-1.55, 7.54, 37.51], [-4.73, 6.41, 37.34], [-3.14, 5.29, 34.68], [-3.13, 8.67, 34.83], [-1.55, 7.54, 32.05], [-4.73, 6.42, 32.05], [-3.08, 5.54, 29.41], [-6.11, 4.33, 29.43], [-1.49, 7.21, 26.5], [1.65, 2.21, 26.57], [1.63, 5.29, 37.51], [-1.55, 4.17, 37.34], [0.04, 3.05, 34.68], [0.05, 6.42, 34.83], [1.63, 5.29, 32.05], [-1.55, 4.17, 32.05], [0.2, 3.2, 29.41], [-3.03, 2.19, 29.44], [1.68, 5.37, 26.92], [-1.69, 4.01, 27.03]], "largest_force_eV_per_A": 0.079}, "run_times": ["structure search with the learned potential PET-MAD and D3 (92 atoms): 166 s on 16 vCPUs (Intel Xeon).", "r²SCAN+rVV10 potentials and edges of a bulk crystal in our DFT code (2 atoms): 6 s on 16 vCPUs (AMD EPYC).", "HSE06 band edges of a bulk crystal in our DFT code (2 atoms): 4 s on 16 vCPUs (AMD EPYC).", "r²SCAN+rVV10 relaxation of a slab in our DFT code, 2 runs (20 to 92 atoms): 225 to 844 s each on 16 vCPUs (AMD EPYC).", "r²SCAN+rVV10 single point of a slab in our DFT code, 2 runs (20 to 92 atoms): 57 to 655 s each on 16 vCPUs (AMD EPYC).", "r²SCAN+rVV10 relaxation of a slab in our DFT code (72 atoms): 48 s on 16 vCPUs (AMD EPYC).", "r²SCAN+rVV10 single point of a slab in our DFT code (72 atoms): 59 s on 16 vCPUs (AMD EPYC)."]}